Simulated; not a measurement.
{"material": "Im-3m Cs(111) on P6₃/mmc BN(0001)", "family": "metals on semiconductors and insulators", "design": {"substrate": "BN", "film": "Cs", "fit": 1}, "method": "One abrupt interface between two stoichiometric slabs in vacuum, at 0 K, with the film strained to the substrate. Indices are on the axes of each space group's standard setting. Each crystal was relaxed beforehand in r²SCAN+rVV10 in VASP. The learned potential PET-MAD ranked its faces and endings, and with D3 chose the arrangement, and but for magnetic metals and some other magnets set the film's thinning and inner displacements and each slab's far face, which DFT holds as they are. r²SCAN+rVV10 in our DFT code (PAW, 480 eV, dipole correction) relaxed up to 6 Å on each side of the interface, and the same atoms of each slab alone, for up to three pairs of endings. The values are those of the pair with the highest work of separation less the cost of its two cuts, which is the potential's less what the bare slabs gain in DFT. Band edges are those of the unstrained bulk crystals in HSE06, plus any spin–orbit shift from r²SCAN in VASP, lined up by the atoms' potentials in each slab's middle, and followed to the interface along any field there.", "check_against_measurements": {"summary": "The barriers were compared with published measurements on 249 pairs, whatever face was measured and with a pair's two barriers related by its measured gap, and were 0.45 eV off for electrons and 0.53 for holes (root mean square), with the largest misses on wide gaps. Their differences between two substrates under one metal beat predicting none, though for electrons only narrowly without the gaps of over 5 eV, but those between two metals on one substrate didn't: they were 0.44 eV off against 0.38, though 70% of those measured at 0.2 eV or more had the right sign. The works were compared with those of 62 pairs, mostly from liquid drops on ceramics or glass and then raised by 28% (the median by which the solid metals' calculated surface energies exceed their liquids' measured surface tensions), and were 0.76 J/m² too high on average, most of all on nitrides, SiC and diamond, and their differences were worse than predicting none (1.04 against 0.54 J/m²). The dipole is unchecked. Where two metals' barriers were calculated to differ by 0.65 eV or more, the measured difference was typically a third of that, so a ranking of metals is the calculation's, and may not hold in real contacts. The 25 electron barriers that were calculated at 0.6 eV or less, with 1.5 eV or more for holes, were 0.5 eV too low on average. About a fifth of the library was added after this comparison: most of its magnets, ordered alloys and semimetals, every crystal of over 24 atoms, and those with Pr, Nd or a noble gas. Eleven electron barriers with those metals, seven of them Cr's, were then 0.77 eV off, or 0.43 without Cr on BN, which was 2.2 eV too low. Three more were stopped unfinished.", "properties": {"electron barrier": {"bar": "missed, with an error in a change of substrate of 0.63 eV, against a bar of 0.40 and 1.31 for predicting no change", "least_change_taken_as_resolved": "0.65 eV"}, "hole barrier": {"bar": "missed, with an error in a change of substrate of 0.80 eV, against a bar of 0.40 and 1.71 for predicting no change", "least_change_taken_as_resolved": "0.8 eV"}}, "failed": {"a barrier's change between two metals on one substrate": "an error of 0.44 eV, against a bar of 0.40 and 0.38 for predicting no change", "work of separation": "an error in a change of 1.04 J/m², against a bar of 0.45 and 0.54 for predicting no change"}}, "known_limit": "Against measurements of liquid metals on crystals with a gap, this method's works of separation did worse than predicting no change. They are those of ideal, clean faces, and can be many times the measured ones, above all on diamond, SiC and nitrides.", "warnings": ["Nothing tests how far the two crystals would react in time, or whether this interface could be grown. Other faces, endings or oxygen contents can give very different values."], "caution": "Some of these results are doubtful; see the notes after them.", "substrate": {"formula": "BN", "space_group": "P6_3/mmc", "lattice_lengths_A": [2.502, 2.502, 6.471], "face": "(0001)", "cells_in_the_ending": 1, "outer_planes_before_relaxing": "BN, BN at 3.2 Å", "on_the_relaxed_bare_face": "each element's outermost atom lies at a depth of 0.0 Å for B and 0.0 Å for N", "hse06_gap_eV": 5.52, "r2scan_rvv10_gap_without_spin_orbit_coupling_eV": 4.72, "spin_orbit_coupling_included": false, "bare_ionisation_energy_eV": 6.58, "bare_electron_affinity_eV": 1.07}, "film": {"formula": "Cs", "space_group": "Im-3m", "lattice_lengths_A": [6.161, 6.161, 6.161], "face": "(111)", "cells_in_the_ending": 1, "outer_planes_before_relaxing": "Cs, Cs at 1.8 Å", "note": "The lattice lengths are the unstrained crystal's, and the bare levels the strained film's.", "bare_work_function_eV": 2.01}, "fit": "1 cell of Cs(111) on 12 of BN(0001), with [1-10] along [1-100], in 65.1 Å² and 151 atoms; the film is strained by −0.5% and −0.5% in the plane and +0.6% along its normal", "values": {"electron_barrier_eV": 0.32, "hole_barrier_eV": 5.19, "work_of_separation_J_per_m2": 0.13, "shortest_distance_across_A": 3.5, "interface_dipole_eV": 0.63}, "standard_errors": {}, "definitions": {"electron_barrier_eV": "The substrate's conduction edge less the Fermi level.", "hole_barrier_eV": "The Fermi level less the substrate's valence edge.", "work_of_separation_J_per_m2": "The energy to part the interface into two relaxed slabs, with the film still strained.", "shortest_distance_across_A": "The shortest distance between an atom of the substrate and one of the film.", "interface_dipole_eV": "How far joining raises the film's levels against the substrate's, from where a common vacuum level puts them."}, "search": ["the learned potential PET-MAD, with D3's dispersion, relaxed 32 placings, and has a work of separation of 0.27 J/m² for this one", "BN ends, before relaxing and in one cell of its face, in BN, BN at 3.2 Å"], "other_endings": [], "bonding": "shortest distance across 3.50 Å (Cs–N, the film's atom first); contacts within 1.17 times their covalent radii and 0.7 Å of both atoms' shortest: Cs–N 4.6 per nm² at 3.50–3.60 Å, Cs–B 4.6 per nm² at 3.54–3.63 Å", "structure": {"cell_A": [[0.0, 8.668, 0.0], [-7.507, -4.334, 0.0], [0.0, 0.0, 43.2]], "symbols": "B N B N B N B N B N B N B N B N B N B N B N B N B N B N B N B N B N B N B N B N B N B N B N B N B N B N B N B N B N B N B N B N B N B N B N B N B N B N B N B N B N B N B N B N B N B N B N B N B N B N B N B N B N B N B N B N B N B N B N B N B N B N B N B N B N B N B N B N B N B N B N B N Cs Cs Cs Cs Cs Cs Cs", "substrate_atoms": 144, "positions_from_the_learned_potential_A": [[-6.24, -0.72, 6.94], [-4.99, -1.44, 6.94], [-5.01, -1.45, 10.26], [-6.27, -0.73, 10.26], [-6.26, -0.72, 13.63], [-5.0, -1.44, 13.63], [-5.0, -1.44, 16.87], [-6.26, -0.72, 16.87], [-6.25, -0.72, 20.22], [-5.0, -1.44, 20.23], [-5.0, -1.45, 23.55], [-6.26, -0.73, 23.55], [-3.74, -0.72, 6.94], [-2.49, 7.22, 6.94], [-2.51, 7.21, 10.26], [-3.76, -0.73, 10.26], [-3.75, -0.72, 13.63], [-2.5, -1.44, 13.63], [-2.5, -1.44, 16.87], [-3.75, -0.72, 16.87], [-3.75, -0.72, 20.22], [-2.49, 7.22, 20.23], [-2.51, 7.22, 23.56], [-3.75, -0.73, 23.54], [-4.99, 1.44, 6.94], [-3.74, 0.72, 6.94], [-3.76, 0.71, 10.26], [-5.01, 1.44, 10.26], [-5.0, 1.44, 13.63], [-3.75, 0.72, 13.63], [-3.75, 0.72, 16.87], [-5.0, 1.44, 16.87], [-5.0, 1.45, 20.22], [-3.75, 0.72, 20.23], [-3.76, 0.71, 23.54], [-5.0, 1.43, 23.55], [-6.24, 3.61, 6.94], [-4.99, 2.89, 6.94], [-5.01, 2.88, 10.26], [-6.27, 3.6, 10.26], [-6.26, 3.61, 13.63], [-5.0, 2.89, 13.63], [-5.0, 2.89, 16.87], [-6.26, 3.61, 16.87], [-6.25, 3.61, 20.22], [-5.0, 2.89, 20.23], [-5.01, 2.87, 23.54], [-6.26, 3.6, 23.6], [-2.49, 1.44, 6.94], [-1.23, 0.72, 6.94], [-1.26, 0.71, 10.26], [-2.51, 1.44, 10.26], [-2.5, 1.44, 13.63], [-1.25, 0.72, 13.63], [-1.25, 0.72, 16.87], [-2.5, 1.44, 16.87], [-2.5, 1.45, 20.22], [-1.24, 0.72, 20.23], [-1.25, 0.71, 23.56], [-2.5, 1.43, 23.54], [-3.74, 3.61, 6.94], [-2.49, 2.89, 6.94], [-2.51, 2.88, 10.26], [-3.76, 3.6, 10.26], [-3.75, 3.61, 13.63], [-2.5, 2.89, 13.63], [-2.5, 2.89, 16.87], [-3.75, 3.61, 16.87], [-3.75, 3.61, 20.22], [-2.49, 2.89, 20.23], [-2.5, 2.87, 23.48], [-3.75, 3.6, 23.5], [-4.99, 5.78, 6.94], [-3.74, 5.06, 6.94], [-3.76, 5.05, 10.26], [-5.01, 5.77, 10.26], [-5.0, 5.78, 13.63], [-3.75, 5.06, 13.63], [-3.75, 5.06, 16.87], [-5.0, 5.78, 16.87], [-5.0, 5.78, 20.22], [-3.75, 5.06, 20.23], [-3.76, 5.05, 23.5], [-5.01, 5.77, 23.56], [-7.49, -2.89, 6.94], [-6.24, 5.06, 6.94], [-6.27, 5.05, 10.26], [-0.01, 1.44, 10.26], [-7.51, -2.89, 13.63], [-6.26, -3.61, 13.63], [-6.26, -3.61, 16.87], [-7.51, -2.89, 16.87], [-7.5, -2.89, 20.22], [-6.25, 5.06, 20.23], [-6.25, 5.05, 23.57], [-7.51, -2.9, 23.59], [-1.23, 3.61, 6.94], [-7.49, -1.44, 6.94], [-0.01, 2.88, 10.26], [-1.26, 3.6, 10.26], [-1.25, 3.61, 13.63], [0.0, 2.89, 13.63], [0.0, 2.89, 16.87], [-1.25, 3.61, 16.87], [-1.24, 3.61, 20.22], [-7.5, -1.44, 20.23], [-7.5, -1.45, 23.55], [-1.25, 3.6, 23.53], [-2.49, 5.78, 6.94], [-1.23, 5.06, 6.94], [-1.26, 5.05, 10.26], [-2.51, 5.77, 10.26], [-2.5, 5.78, 13.63], [-1.25, 5.06, 13.63], [-1.25, 5.06, 16.87], [-2.5, 5.78, 16.87], [-2.49, 5.78, 20.22], [-1.24, 5.06, 20.23], [-1.25, 5.05, 23.53], [-2.5, 5.77, 23.55], [-7.49, 1.44, 6.94], [-6.24, 0.72, 6.94], [-6.27, 0.71, 10.26], [-0.01, 5.77, 10.26], [0.0, 5.78, 13.63], [-6.26, 0.72, 13.63], [-6.26, 0.72, 16.87], [0.0, 5.78, 16.87], [-7.5, 1.45, 20.22], [-6.25, 0.72, 20.23], [-6.25, 0.71, 23.56], [-0.0, 5.77, 23.58], [-1.23, 7.95, 6.94], [-7.49, 2.89, 6.94], [-0.01, 7.21, 10.26], [-1.26, 7.94, 10.26], [-1.25, 7.95, 13.63], [0.0, 7.22, 13.63], [0.0, 7.22, 16.87], [-1.25, 7.95, 16.87], [-1.24, 7.95, 20.23], [-7.5, 2.89, 20.23], [-0.0, 7.21, 23.59], [-1.25, 7.94, 23.6], [-2.0, 5.12, 36.26], [-4.51, 0.78, 34.59], [-7.01, -3.55, 32.91], [-2.01, 5.11, 31.0], [-4.75, 0.38, 29.45], [-7.38, -4.19, 27.43], [-2.64, 4.06, 26.48]], "relaxed_positions_A": [[-6.24, -0.72, 6.94], [-4.99, -1.44, 6.94], [-5.01, -1.45, 10.26], [-6.27, -0.73, 10.26], [-6.26, -0.72, 13.63], [-5.0, -1.44, 13.63], [-5.0, -1.44, 16.87], [-6.26, -0.72, 16.87], [-6.25, -0.72, 20.18], [-4.99, -1.45, 20.18], [-5.01, -1.44, 23.49], [-6.26, -0.72, 23.49], [-3.74, -0.72, 6.94], [-2.49, 7.22, 6.94], [-2.51, 7.21, 10.26], [-3.76, -0.73, 10.26], [-3.75, -0.72, 13.63], [-2.5, -1.44, 13.63], [-2.5, -1.44, 16.87], [-3.75, -0.72, 16.87], [-3.74, -0.72, 20.18], [-2.49, 7.22, 20.18], [-2.51, 7.22, 23.51], [-3.75, -0.73, 23.49], [-4.99, 1.44, 6.94], [-3.74, 0.72, 6.94], [-3.76, 0.71, 10.26], [-5.01, 1.44, 10.26], [-5.0, 1.44, 13.63], [-3.75, 0.72, 13.63], [-3.75, 0.72, 16.87], [-5.0, 1.44, 16.87], [-4.99, 1.44, 20.18], [-3.74, 0.72, 20.18], [-3.76, 0.72, 23.49], [-5.01, 1.44, 23.49], [-6.24, 3.61, 6.94], [-4.99, 2.89, 6.94], [-5.01, 2.88, 10.26], [-6.27, 3.6, 10.26], [-6.26, 3.61, 13.63], [-5.0, 2.89, 13.63], [-5.0, 2.89, 16.87], [-6.26, 3.61, 16.87], [-6.25, 3.61, 20.18], [-4.99, 2.89, 20.18], [-5.01, 2.88, 23.51], [-6.26, 3.61, 23.52], [-2.49, 1.44, 6.94], [-1.23, 0.72, 6.94], [-1.26, 0.71, 10.26], [-2.51, 1.44, 10.26], [-2.5, 1.44, 13.63], [-1.25, 0.72, 13.63], [-1.25, 0.72, 16.87], [-2.5, 1.44, 16.87], [-2.49, 1.44, 20.18], [-1.24, 0.72, 20.18], [-1.25, 0.72, 23.5], [-2.5, 1.44, 23.47], [-3.74, 3.61, 6.94], [-2.49, 2.89, 6.94], [-2.51, 2.88, 10.26], [-3.76, 3.6, 10.26], [-3.75, 3.61, 13.63], [-2.5, 2.89, 13.63], [-2.5, 2.89, 16.87], [-3.75, 3.61, 16.87], [-3.74, 3.61, 20.18], [-2.49, 2.89, 20.18], [-2.5, 2.88, 23.47], [-3.75, 3.61, 23.5], [-4.99, 5.78, 6.94], [-3.74, 5.06, 6.94], [-3.76, 5.05, 10.26], [-5.01, 5.77, 10.26], [-5.0, 5.78, 13.63], [-3.75, 5.06, 13.63], [-3.75, 5.06, 16.87], [-5.0, 5.78, 16.87], [-5.0, 5.78, 20.18], [-3.74, 5.05, 20.18], [-3.76, 5.05, 23.49], [-5.01, 5.78, 23.49], [-7.49, -2.89, 6.94], [-6.24, 5.06, 6.94], [-6.27, 5.05, 10.26], [-0.01, 1.44, 10.26], [-7.51, -2.89, 13.63], [-6.26, -3.61, 13.63], [-6.26, -3.61, 16.87], [-7.51, -2.89, 16.87], [-7.5, -2.89, 20.18], [-6.25, 5.05, 20.18], [-6.26, 5.05, 23.51], [-7.51, -2.89, 23.52], [-1.23, 3.61, 6.94], [-7.49, -1.44, 6.94], [-0.01, 2.88, 10.26], [-1.26, 3.6, 10.26], [-1.25, 3.61, 13.63], [0.0, 2.89, 13.63], [0.0, 2.89, 16.87], [-1.25, 3.61, 16.87], [-1.24, 3.61, 20.18], [-7.5, -1.45, 20.18], [-7.5, -1.45, 23.51], [-1.25, 3.61, 23.5], [-2.49, 5.78, 6.94], [-1.23, 5.06, 6.94], [-1.26, 5.05, 10.26], [-2.51, 5.77, 10.26], [-2.5, 5.78, 13.63], [-1.25, 5.06, 13.63], [-1.25, 5.06, 16.87], [-2.5, 5.78, 16.87], [-2.49, 5.78, 20.18], [-1.24, 5.05, 20.18], [-1.25, 5.06, 23.48], [-2.5, 5.77, 23.51], [-7.49, 1.44, 6.94], [-6.24, 0.72, 6.94], [-6.27, 0.71, 10.26], [-0.01, 5.77, 10.26], [0.0, 5.78, 13.63], [-6.26, 0.72, 13.63], [-6.26, 0.72, 16.87], [0.0, 5.78, 16.87], [-7.5, 1.44, 20.18], [-6.25, 0.72, 20.18], [-6.25, 0.72, 23.49], [-0.0, 5.78, 23.49], [-1.23, 7.95, 6.94], [-7.49, 2.89, 6.94], [-0.01, 7.21, 10.26], [-1.26, 7.94, 10.26], [-1.25, 7.95, 13.63], [0.0, 7.22, 13.63], [0.0, 7.22, 16.87], [-1.25, 7.95, 16.87], [-1.24, 7.94, 20.18], [-7.5, 2.89, 20.18], [-0.0, 7.22, 23.51], [-1.25, 7.94, 23.52], [-2.14, 4.98, 36.61], [-4.65, 0.63, 34.94], [-7.15, -3.7, 33.26], [-2.15, 4.96, 31.35], [-4.81, 0.31, 29.51], [-7.36, -4.23, 27.48], [-2.35, 4.29, 26.75]], "largest_force_eV_per_A": 0.066}, "notes_on_the_results": {"warnings": ["In the joined cell, through much of the slab of Cs, some distances between neighbours have changed by about 0.3 Å beyond any strain, so it may no longer have the structure that is named."]}, "run_times": ["structure search with the learned potential PET-MAD and D3 (151 atoms): 440 s on 16 vCPUs (Intel Xeon).", "r²SCAN+rVV10 potentials and edges of a bulk crystal in our DFT code (4 atoms): 3 s on 16 vCPUs (AMD EPYC).", "HSE06 band edges of a bulk crystal in our DFT code (4 atoms): 4 s on 16 vCPUs (AMD EPYC).", "r²SCAN+rVV10 relaxation of a slab in our DFT code, 2 runs (7 to 151 atoms): 17 to 641 s each on 16 vCPUs (AMD EPYC).", "r²SCAN+rVV10 single point of a slab in our DFT code, 2 runs (7 to 151 atoms): 30 to 623 s each on 16 vCPUs (AMD EPYC, Intel Xeon).", "r²SCAN+rVV10 relaxation of a slab in our DFT code (144 atoms): 60 s on 16 vCPUs (Intel Xeon).", "r²SCAN+rVV10 single point of a slab in our DFT code (144 atoms): 67 s on 16 vCPUs (AMD EPYC)."]}